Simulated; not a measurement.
{"material": "amorphous Si₉₁La₉ oxynitride with 6% N", "family": "silicate, aluminate and oxynitride glasses", "design": {"Al": 0, "Mg": 0, "Sr": 0, "La": 9, "Y": 0, "Sc": 0, "Ta": 0, "Ti": 0, "nitrogen": 6}, "nominal_atomic_percent": {"Si": 31.4, "La": 3.11, "O": 61.56, "N": 3.93}, "method": "One small cell of this glass, which a learned potential quenched from the melt. r²SCAN in the DFT code relaxed the atoms without spin, in a cell whose volume the potential had set, and HSE06 was run on the result. A gap lies between a cell's highest filled and lowest empty levels at Γ, so tail and defect states count. The formation energy is from the elements' crystals and O₂ and N₂ molecules, with no correction. The quench is many orders of magnitude faster than any real melt's, and the glass has no hydrogen or pores, so a deposited film may be denser or lighter. This composition may crystallise, unmix or lose nitrogen when it is really melted.", "check_against_measurements": "None of these values has been checked against measurements.", "atoms_in_the_cell": {"La": 3, "N": 3, "O": 50, "Si": 25}, "shows_crystalline_order": false, "formation_energy_ev_per_atom": -2.868, "r2scan_gap_ev": 3.614, "hse06_gap_ev": 5.03, "relaxation": {"converged": true, "steps": 6, "energy_change_ev": -0.123, "largest_force_left_ev_per_angstrom": 0.064}, "structure_from_the_learned_potential": {"cubic_cell_side_angstrom": 10.664, "positions_angstrom": {"La": [[8.823, 2.553, 10.361], [8.045, 10.035, 8.203], [8.599, 6.314, 1.882]], "N": [[10.458, 9.124, 7.292], [10.635, 6.125, 8.135], [8.513, 5.425, 10.052]], "O": [[3.828, 7.932, 10.366], [8.613, 7.455, 8.044], [0.694, 3.197, 2.78], [9.665, 10.574, 3.852], [9.848, 5.107, 3.787], [6.615, 4.161, 0.449], [2.07, 1.096, 2.27], [4.541, 9.213, 6.24], [10.523, 1.58, 5.892], [0.873, 9.533, 9.766], [6.734, 2.882, 6.278], [8.876, 9.949, 10.253], [9.561, 7.94, 3.071], [6.628, 4.508, 8.296], [6.893, 1.403, 10.047], [5.677, 1.969, 1.594], [2.489, 9.047, 7.793], [1.646, 6.092, 3.939], [1.222, 0.715, 7.941], [6.707, 5.303, 5.612], [10.59, 9.64, 1.491], [5.478, 0.877, 5.127], [4.799, 10.547, 10.646], [5.532, 8.484, 1.542], [9.309, 1.374, 8.274], [2.884, 7.236, 5.837], [6.282, 4.094, 3.193], [4.27, 4.229, 1.508], [3.56, 5.19, 9.849], [10.205, 7.012, 5.571], [0.313, 3.272, 8.025], [9.917, 7.565, 10.53], [3.499, 10.447, 4.042], [8.863, 4.409, 6.902], [5.891, 6.408, 9.954], [6.321, 6.635, 3.338], [9.054, 2.488, 3.972], [2.093, 3.254, 0.529], [3.84, 7.524, 3.354], [8.995, 3.965, 1.76], [4.372, 2.538, 10.095], [3.063, 9.477, 1.611], [4.264, 5.319, 4.535], [6.278, 0.54, 7.564], [0.652, 4.702, 5.922], [4.263, 7.095, 7.984], [8.053, 0.703, 5.687], [1.261, 9.406, 3.559], [5.828, 9.155, 4.043], [10.642, 1.752, 0.675]], "Si": [[2.431, 10.285, 2.847], [0.024, 1.714, 7.518], [10.233, 9.228, 0.0], [5.374, 7.972, 3.061], [10.366, 9.326, 3.062], [9.824, 3.591, 3.074], [5.436, 1.394, 0.03], [3.546, 8.166, 6.986], [0.293, 5.794, 4.784], [3.138, 6.512, 4.419], [4.322, 6.628, 9.541], [6.597, 1.293, 6.207], [10.1, 7.523, 7.122], [10.449, 4.632, 7.293], [7.249, 4.302, 6.792], [9.364, 1.138, 4.83], [6.89, 5.15, 9.784], [9.407, 6.58, 9.274], [5.738, 3.586, 1.74], [1.077, 9.753, 8.154], [4.301, 9.15, 0.658], [1.225, 2.269, 1.521], [5.86, 5.287, 4.231], [4.8, 10.104, 4.899], [3.539, 3.806, 0.092]]}}, "structure_relaxed_by_dft": {"cubic_cell_side_angstrom": 10.664, "positions_angstrom": {"La": [[8.84, 2.425, 10.372], [8.041, 10.019, 8.171], [8.627, 6.313, 1.848]], "N": [[10.49, 9.127, 7.312], [10.63, 6.133, 8.141], [8.488, 5.48, 10.054]], "O": [[3.817, 7.93, 10.358], [8.619, 7.483, 8.014], [0.723, 3.199, 2.783], [9.655, 10.577, 3.822], [9.879, 5.113, 3.771], [6.611, 4.141, 0.435], [2.085, 1.081, 2.277], [4.565, 9.212, 6.243], [10.516, 1.554, 5.883], [0.905, 9.552, 9.77], [6.73, 2.875, 6.266], [8.899, 10.037, 10.234], [9.573, 7.939, 3.061], [6.621, 4.508, 8.292], [6.858, 1.366, 10.009], [5.684, 1.977, 1.584], [2.526, 9.069, 7.828], [1.66, 6.094, 3.975], [1.246, 0.734, 7.936], [6.725, 5.296, 5.608], [10.595, 9.656, 1.479], [5.475, 0.892, 5.083], [4.792, 10.537, 0.025], [5.509, 8.458, 1.551], [9.309, 1.354, 8.25], [2.865, 7.256, 5.875], [6.252, 4.101, 3.184], [4.263, 4.243, 1.488], [3.523, 5.188, 9.835], [10.209, 7.008, 5.579], [0.299, 3.256, 8.023], [9.873, 7.618, 10.508], [3.494, 10.418, 4.055], [8.86, 4.397, 6.93], [5.866, 6.379, 9.955], [6.311, 6.638, 3.344], [9.082, 2.492, 3.955], [2.079, 3.238, 0.523], [3.839, 7.54, 3.403], [9.021, 3.966, 1.745], [4.368, 2.546, 10.111], [3.041, 9.448, 1.628], [4.274, 5.352, 4.583], [6.256, 0.508, 7.515], [0.638, 4.698, 5.933], [4.279, 7.101, 7.989], [8.043, 0.699, 5.663], [1.244, 9.401, 3.572], [5.839, 9.166, 4.042], [10.647, 1.714, 0.73]], "Si": [[2.42, 10.273, 2.867], [0.024, 1.699, 7.501], [10.239, 9.284, 10.639], [5.367, 7.974, 3.081], [10.367, 9.336, 3.039], [9.853, 3.594, 3.06], [5.426, 1.392, 0.026], [3.561, 8.19, 7.005], [0.292, 5.794, 4.801], [3.139, 6.536, 4.465], [4.306, 6.618, 9.54], [6.587, 1.277, 6.187], [10.127, 7.536, 7.122], [10.454, 4.628, 7.318], [7.252, 4.283, 6.799], [9.361, 1.139, 4.82], [6.886, 5.13, 9.784], [9.384, 6.617, 9.257], [5.721, 3.589, 1.725], [1.106, 9.777, 8.161], [4.278, 9.14, 0.672], [1.236, 2.253, 1.539], [5.859, 5.286, 4.239], [4.808, 10.107, 4.901], [3.518, 3.802, 0.086]]}}, "run_times": ["a learned potential's quench at 7 K/ps in LAMMPS, 4 melts to a run, 4 runs (400 atoms): 4,103 to 4,232 s each on 4 vCPUs (AMD EPYC).", "a learned potential's quench of 6 small cells in LAMMPS (81 atoms): 231 s on 4 vCPUs (AMD EPYC).", "r²SCAN relaxation, 6 runs (79 to 81 atoms): 38 to 100 s each on 16 vCPUs (Intel Xeon).", "r²SCAN single point, 6 runs (79 to 81 atoms): 9 to 22 s each on 16 vCPUs (AMD EPYC, Intel Xeon).", "HSE06 single point, 6 runs (79 to 81 atoms): 18 to 40 s each on 16 vCPUs (Intel Xeon)."]}